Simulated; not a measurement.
{"title": "Ca dissolved in Ti₂AlC", "series": ["Ca in conducting carbides, on a metal's site", "Guests in Ti₂AlC, on the Al site", "Guests in Ti₂AlC, on the Ti site"], "method": "Plane-wave PAW DFT in our DFT code, in a neutral periodic cell of the ideal crystal, of fixed size, at 0 K, with no zero-point energy or spin–orbit coupling. The learned potential PET-OMat-S 1.0 proposed starting structures, and gives none of the values. r²SCAN relaxed them with quicker settings: a 2×2×2 k-mesh, a smearing of 0.2 eV, coarser grids, larger cores for a host's late metals, and plane waves that fade out around 390 eV. r²SCAN's energies are single points at those structures, on a 6×6×5 mesh (interpolated from a coarser one) with that cutoff at 390 eV and a search for lower electronic and magnetic states, and are extrapolated from a smearing of 0.1 eV to none. PBEsol, RPBE and optB86b-vdW gave single points on the coarse mesh, with spin only where r²SCAN has moments and with those structures stretched to each one's own lattice, and take r²SCAN's correction for the mesh.", "definitions": "A solution energy is that of putting one guest atom in the crystal, and is positive where that costs energy. The guest comes from face-centred cubic Ca. A removed host atom joins its own pure element (hexagonal close-packed Ti; face-centred cubic Al; diamond), so energies for different sites aren't for one equilibrium. A relaxation volume is by how much the defect would swell the crystal at a fixed shape (which the bulk modulus also assumes), from the cell's pressure. The strain energy is roughly what that swelling would take off the solution energy, and hasn't been taken off.", "known_errors": "These solution energies haven't been checked against measurements. In tests, a final mesh 1.6 times as dense moved 9 solution energies by 0.03 eV on average (0.9% of their size, and 0.06 eV at most). Cells of twice the size moved 15 solution energies by 0.05 eV on average (1.4% of their size, and 0.19 eV at most). VASP in our DFT code's place moved 9 solution energies by 0.01 eV on average (0.3% of their size, and 0.03 eV at most).", "host": {"name": "Ti₂AlC", "structure": "layered MAX phase", "space_group": "P6_3/mmc (194)", "r²SCAN lattice constants, Å": [3.055, 3.055, 13.717], "r²SCAN bulk modulus, GPa": 147, "supercell": "128 sites, at least 12.22 Å from their images", "formation energy, eV per atom": {"r²SCAN": -0.83, "PBEsol": -0.77, "RPBE": -0.74, "optB86b-vdW": -0.77}, "r²SCAN mean Bader charges, e": {"Ti": 1.45, "Al": -0.82, "C": -2.07}}, "sites": {"on the Ti site": {"solution energy, eV": {"against pure Ti": {"r²SCAN": 3.2, "PBEsol": 3.29, "RPBE": 3.16, "optB86b-vdW": 3.03}}, "agreement": "r²SCAN, PBEsol, RPBE and optB86b-vdW put it from 3.03 to 3.29 eV, a spread of 8% of r²SCAN's value.", "in r²SCAN": {"guest's nearest atoms' distances, Å": {"C": [2.46, 2.46, 2.46], "Al": [2.97, 2.97, 2.97], "Ti": [3.13, 3.13, 3.14, 3.14, 3.14, 3.14]}, "guest's Bader charge, e": 1.26, "guest's Bader volume, Å³": 12.0, "guest's moment, μB": 0.0, "relaxation volume, Å³": 13.3, "those distances in the perfect crystal, Å": {"C": [2.1, 2.1, 2.1]}, "guest's distance from the site, Å": 0.48, "largest move of a host atom, Å": 0.54, "strain energy of the fixed cell, eV": 0.05, "atoms around the guest (x y z from it, Å)": "C -1.59 -0.92 1.65; C 1.59 -0.92 1.65; C 0.00 1.83 1.65; Al -1.99 1.15 -1.88; Al 1.99 1.15 -1.88; Al 0.00 -2.30 -1.88; Ti -3.09 -0.01 0.50; Ti -1.55 -2.68 0.49; Ti -1.54 2.69 0.49; Ti 1.56 -2.68 0.49; Ti 1.54 2.69 0.49; Ti 3.10 -0.01 0.50; Ti -1.50 0.87 2.73; Ti 0.00 -1.73 2.73; Ti 1.50 0.87 2.73"}}, "on the Al site": {"solution energy, eV": {"against pure Al": {"r²SCAN": 2.37, "PBEsol": 2.18, "RPBE": 2.34, "optB86b-vdW": 2.15}}, "agreement": "r²SCAN, PBEsol, RPBE and optB86b-vdW put it from 2.15 to 2.37 eV, a spread of 9% of r²SCAN's value.", "in r²SCAN": {"guest's nearest atoms' distances, Å": {"Ti": [2.96, 2.96, 2.96, 2.97, 2.97, 2.97], "Al": [3.14, 3.15, 3.15, 3.15, 3.15, 3.15]}, "guest's moment, μB": 0.0, "relaxation volume, Å³": 10.4, "those distances in the perfect crystal, Å": {"Ti": [2.89, 2.89, 2.89, 2.89, 2.89, 2.89], "Al": [3.05, 3.05, 3.05, 3.05, 3.05, 3.05]}, "guest's distance from the site, Å": 0.01, "largest move of a host atom, Å": 0.11, "strain energy of the fixed cell, eV": 0.03, "atoms around the guest (x y z from it, Å)": "Ti -1.58 -0.91 2.34; Ti -1.57 -0.91 -2.34; Ti 1.58 -0.91 2.34; Ti 1.58 -0.91 -2.34; Ti 0.00 1.83 2.34; Ti 0.00 1.83 -2.34; Al -3.14 -0.04 0.00; Al -1.61 -2.70 0.00; Al 3.15 -0.04 0.00; Al 1.62 -2.70 0.00; Al -1.53 2.75 0.00; Al 1.54 2.75 0.00"}}}, "run_times": ["r²SCAN relaxation of the perfect supercell, in our DFT code (128 atoms): 74 s on 16 vCPUs (AMD EPYC).", "r²SCAN single points at the full cutoff, on the fine mesh with a search for lower electronic states, and on the coarse mesh, in our DFT code (128 atoms): 352 s on 32 vCPUs (AMD EPYC).", "single points in PBEsol, RPBE, optB86b-vdW, in our DFT code (128 atoms): 175 s on 8 vCPUs (AMD EPYC).", "relaxations of a reference crystal or molecule in each functional, in our DFT code, 10 runs (1 to 8 atoms): 4 to 49 s each on 8 vCPUs (AMD EPYC, Intel Xeon, Intel Xeon 6975P-C).", "a search for single sites' forms with the learned potential PET-OMat-S 1.0, which only proposes structures, 2 runs (128 atoms): 47 to 71 s each on 4 vCPUs (AMD EPYC).", "r²SCAN relaxations of one site, in our DFT code, 2 runs (128 atoms): 94 to 99 s each on 8 vCPUs (AMD EPYC 9755).", "r²SCAN single points at the full cutoff, on the fine mesh with a search for lower electronic states, and on the coarse mesh, in our DFT code, 2 runs (128 atoms): 32 to 82 s each on one H100.", "single points in PBEsol, RPBE, optB86b-vdW, in our DFT code, 2 runs (128 atoms): 18 to 35 s each on one H100."]}